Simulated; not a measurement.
{"material": "Pmc2₁ AlGaN₂(100) [wurtzite (11-20)] on R-3 CaPdF₆(01-12)", "family": "junctions of semiconductors and insulators", "design": {"substrate": "CaPdF6", "film": "AlGaN2", "fit": 1}, "method": "One abrupt interface between two stoichiometric slabs in vacuum, at 0 K, with the film strained to the substrate. Indices are on the axes of each space group's standard setting. Each crystal was relaxed beforehand in r²SCAN+rVV10 in VASP. The learned potential PET-MAD ranked its faces and endings, and with D3 chose the arrangement, and but for magnetic metals and some other magnets set the film's thinning and inner displacements and each slab's far face, which DFT holds as they are. r²SCAN+rVV10 in our DFT code (PAW, 480 eV, dipole correction) relaxed up to 6 Å on each side of the interface, and the same atoms of each slab alone, for up to three pairs of endings. The values are those of the pair with the highest work of separation less the cost of its two cuts, which is the potential's less what the bare slabs gain in DFT. Band edges are those of the unstrained bulk crystals in HSE06, plus any spin–orbit shift from r²SCAN in VASP, lined up by the atoms' potentials in each slab's middle, and followed to the interface along any field there.", "check_against_measurements": {"summary": "The valence offsets were compared with published measurements on 103 pairs, whatever face was measured, and the conduction offsets on 40, many of them derived from measured gaps. They were 0.91 and 0.93 eV off (root mean square). Half of the valence offsets were within 0.38 eV, but 19 missed by over 1 eV, and the worst by 3.9 eV. Sorted afterwards, those with a face that is said to be made neutral by a partly filled plane, or with a warning of a field, did no better than predicting no change, and those with a gap of over 6 eV were about 1.2 eV off. The work and the dipole are unchecked. About a fifth of the library was added after this comparison: most of its magnets, ordered alloys and semimetals, every crystal of over 24 atoms, and those with Pr, Nd or a noble gas.", "properties": {"valence offset": {"bar": "missed, with a mean error in a change of 0.92 eV, against a bar of 0.35 and 1.76 for predicting no change", "least_change_taken_as_resolved": "0.95 eV"}, "conduction offset": {"bar": "missed, with a mean error in a change of 0.70 eV, against a bar of 0.35 and 1.42 for predicting no change", "least_change_taken_as_resolved": "0.95 eV"}}}, "known_limit": "Our DFT code often warns that a k-mesh, which is shifted off Γ, lacks the crystal's symmetry. For 107 bulk crystals with that warning, the HSE06 gaps were within 0.1 eV of VASP's. Its effect on the slabs is untested.", "warnings": ["Under this face, AlGaN₂'s ordered cell has planes with unlike shares of Ga and Al, where a random alloy's are alike. So its bare levels and the values belong to this ordering and ending, and needn't be the alloy's.", "AlGaN₂ is a small ordered cell, which stands for a crystal whose mixed atoms are usually disordered. Its gap and band edges may differ from a random one's by a few tenths of an eV.", "Nothing tests how far the two crystals would react in time, or whether this interface could be grown. Other faces, endings or oxygen contents can give very different values."], "caution": "Some of these results are doubtful; see the notes after them.", "substrate": {"formula": "CaPdF6", "space_group": "R-3", "lattice_lengths_A": [5.058, 5.058, 14.7], "face": "(01-12)", "cells_in_the_ending": 1, "outer_planes_before_relaxing": "F, F₂ at 1.0 Å, CaPd at 1.7 Å, F₂ at 2.3 Å", "on_the_relaxed_bare_face": "each element's outermost atom lies at a depth of 0.0 Å for F, 1.6 Å for Pd and 1.7 Å for Ca", "hse06_gap_eV": 4.43, "r2scan_rvv10_gap_without_spin_orbit_coupling_eV": 2.65, "spin_orbit_coupling_included": true, "bare_ionisation_energy_eV": 10.47, "bare_electron_affinity_eV": 6.03}, "film": {"formula": "AlGaN2", "space_group": "Pmc2_1", "lattice_lengths_A": [3.141, 5.435, 5.088], "face": "(100)", "cells_in_the_ending": 1, "outer_planes_before_relaxing": "Al₂N₂, Ga₂N₂ at 1.6 Å", "on_the_relaxed_bare_face": "each element's outermost atom lies at a depth of 0.0 Å for N, 0.2 Å for Al and 1.5 Å for Ga", "note": "The lattice lengths are the unstrained crystal's, and the bare levels the strained film's.", "hse06_gap_eV": 4.39, "r2scan_rvv10_gap_without_spin_orbit_coupling_eV": 3.55, "spin_orbit_coupling_included": true, "bare_ionisation_energy_eV": 6.76, "bare_electron_affinity_eV": 2.37}, "fit": "1 cell of AlGaN₂(100) on 1 of CaPdF₆(01-12), with [001] along [2-1-10], in 28.9 Å² and 88 atoms; the film is strained by +5.0% and −0.6% in the plane and −1.2% along its normal", "values": {"valence_offset_eV": 2.66, "conduction_offset_eV": 2.61, "work_of_separation_J_per_m2": 2.33, "shortest_distance_across_A": 1.75, "interface_dipole_eV": -1.05, "alignment": "staggered (type II), with the lower conduction edge in CaPdF₆ and the higher valence edge in AlGaN₂"}, "standard_errors": {}, "definitions": {"valence_offset_eV": "The film's valence edge less the substrate's.", "conduction_offset_eV": "The film's conduction edge less the substrate's.", "work_of_separation_J_per_m2": "The energy to part the interface into two relaxed slabs, with the film still strained.", "shortest_distance_across_A": "The shortest distance between an atom of the substrate and one of the film.", "interface_dipole_eV": "How far joining raises the film's levels against the substrate's, from where a common vacuum level puts them."}, "search": ["the learned potential PET-MAD, with D3's dispersion, relaxed 32 placings of 2 pairs of endings, and has a work of separation of 2.62 J/m² for this one", "CaPdF₆ ends, before relaxing and in one cell of its face, in F, F₂ at 1.0 Å, CaPd at 1.7 Å, F₂ at 2.3 Å", "AlGaN₂ ends, before relaxing and in one cell of its face, in Al₂N₂, Ga₂N₂ at 1.6 Å", "AlGaN₂'s indices are on its ordered cell's axes, and its (100) is the (11-20) face of its parent wurtzite"], "other_endings": ["in the same DFT with AlGaN₂ ending in Ga₂N₂, Al₂N₂ at 1.6 Å, which ranks 0.68 J/m² behind: valence offset +1.74 eV, conduction offset +1.69 eV, dipole −1.64 eV and work of separation 1.64 J/m², with a bare ionisation energy of 7.09 eV for AlGaN₂ and Ga–F nearest across (its joined cell's furthest atom, of F, moved 1.15 Å; less sure, for a field in a slab and the start of a reaction or of mixing)"], "bonding": "shortest distance across 1.75 Å (Al–F, the film's atom first); contacts within 1.17 times their covalent radii and 0.7 Å of both atoms' shortest: Al–F 13.9 per nm² at 1.75–2.08 Å", "structure": {"cell_A": [[5.058, 0.0, 0.0], [0.0, 5.704, 0.0], [0.0, 0.0, 50.4]], "symbols": "F F F Ca Pd F F F F F F Ca Pd F F F F F F Ca Pd F F F F F F Ca Pd F F F F F F Ca Pd F F F Ga Ga N N Al Al N N Ga Ga N N Al Al N N Ga Ga N N Al Al N N Ga Ga N N Al Al N N Ga Ga N N Al Al N N Ga Ga N N Al Al N N", "substrate_atoms": 40, "positions_from_the_learned_potential_A": [[3.43, 5.68, 7.32], [1.04, 0.58, 8.34], [1.86, 3.66, 8.31], [0.09, 2.44, 9.08], [2.58, 5.33, 8.95], [3.28, 1.29, 9.6], [4.11, 4.36, 9.56], [1.73, 4.96, 10.67], [0.89, 2.14, 11.11], [3.53, 2.76, 12.11], [4.37, 0.16, 12.16], [2.53, 4.68, 12.78], [0.0, 1.83, 12.78], [0.69, 3.51, 13.39], [1.54, 0.91, 13.44], [4.2, 1.52, 14.46], [3.38, 4.38, 14.86], [0.99, 4.99, 15.88], [1.84, 2.39, 15.93], [0.0, 1.22, 16.54], [2.53, 4.07, 16.54], [3.22, 0.04, 17.15], [4.07, 3.15, 17.2], [1.67, 3.76, 18.23], [0.86, 0.92, 18.62], [3.51, 1.53, 19.64], [4.37, 4.64, 19.69], [2.54, 3.49, 20.27], [5.05, 0.63, 20.29], [0.69, 2.31, 20.83], [1.53, 5.42, 21.11], [4.23, 0.49, 22.03], [4.64, 3.77, 22.62], [2.22, 3.27, 22.65], [2.7, 0.81, 24.23], [0.96, 5.15, 23.53], [3.72, 2.4, 23.57], [4.3, 5.01, 25.12], [0.35, 1.6, 24.22], [1.52, 3.6, 25.11], [0.54, 4.97, 42.9], [3.07, 3.47, 42.9], [3.78, 5.17, 43.08], [1.25, 3.27, 43.08], [3.17, 0.45, 41.63], [0.64, 2.29, 41.63], [1.28, 0.48, 41.6], [3.81, 2.25, 41.6], [0.64, 5.16, 40.01], [3.17, 3.28, 40.01], [3.73, 5.19, 40.03], [1.2, 3.25, 40.03], [3.17, 0.43, 38.48], [0.64, 2.31, 38.48], [1.27, 0.49, 38.48], [3.79, 2.25, 38.48], [0.64, 5.17, 36.93], [3.17, 3.28, 36.93], [3.73, 5.18, 36.93], [1.2, 3.26, 36.93], [3.17, 0.43, 35.38], [0.64, 2.31, 35.38], [1.27, 0.48, 35.38], [3.8, 2.26, 35.38], [0.64, 5.17, 33.83], [3.17, 3.28, 33.83], [3.73, 5.18, 33.83], [1.2, 3.26, 33.83], [3.17, 0.43, 32.28], [0.64, 2.31, 32.28], [1.27, 0.48, 32.28], [3.8, 2.26, 32.28], [0.64, 5.16, 30.73], [3.18, 3.28, 30.71], [3.74, 5.18, 30.75], [1.21, 3.26, 30.75], [3.18, 0.43, 29.17], [0.66, 2.31, 29.17], [1.29, 0.49, 29.23], [3.81, 2.25, 29.18], [0.66, 5.14, 27.63], [3.19, 3.31, 27.58], [3.78, 5.17, 27.69], [1.25, 3.28, 27.69], [3.29, 0.41, 26.05], [0.75, 2.34, 26.05], [1.47, 0.64, 26.42], [3.94, 2.2, 26.21]], "relaxed_positions_A": [[3.43, 5.68, 7.32], [1.04, 0.58, 8.34], [1.86, 3.66, 8.31], [0.09, 2.44, 9.08], [2.58, 5.33, 8.95], [3.28, 1.29, 9.6], [4.11, 4.36, 9.56], [1.73, 4.96, 10.67], [0.89, 2.14, 11.11], [3.53, 2.76, 12.11], [4.37, 0.16, 12.16], [2.53, 4.68, 12.78], [0.0, 1.83, 12.78], [0.69, 3.51, 13.39], [1.54, 0.91, 13.44], [4.2, 1.52, 14.46], [3.38, 4.38, 14.86], [0.99, 4.99, 15.88], [1.84, 2.39, 15.93], [0.0, 1.22, 16.54], [2.53, 4.07, 16.54], [3.22, 0.04, 17.15], [4.07, 3.15, 17.2], [1.67, 3.76, 18.23], [0.86, 0.92, 18.62], [3.51, 1.53, 19.64], [4.37, 4.64, 19.69], [2.57, 3.49, 20.35], [5.06, 0.62, 20.29], [0.71, 2.3, 20.81], [1.53, 5.43, 21.09], [4.23, 0.49, 22.0], [4.62, 3.78, 22.55], [2.18, 3.34, 22.65], [2.66, 0.87, 24.22], [0.9, 5.15, 23.6], [3.68, 2.44, 23.54], [4.2, 4.99, 25.09], [0.28, 1.6, 24.19], [1.46, 3.56, 25.12], [0.53, 4.95, 42.93], [3.06, 3.45, 42.94], [3.77, 5.15, 43.12], [1.24, 3.25, 43.11], [3.16, 0.43, 41.66], [0.63, 2.27, 41.66], [1.27, 0.46, 41.64], [3.79, 2.23, 41.64], [0.63, 5.15, 40.04], [3.16, 3.26, 40.05], [3.72, 5.17, 40.07], [1.19, 3.23, 40.07], [3.16, 0.41, 38.52], [0.62, 2.29, 38.52], [1.25, 0.47, 38.52], [3.78, 2.23, 38.52], [0.63, 5.15, 36.97], [3.16, 3.26, 36.97], [3.72, 5.16, 36.97], [1.19, 3.24, 36.97], [3.16, 0.41, 35.42], [0.63, 2.29, 35.42], [1.26, 0.46, 35.42], [3.79, 2.24, 35.42], [0.63, 5.15, 33.87], [3.16, 3.26, 33.87], [3.72, 5.16, 33.87], [1.19, 3.24, 33.87], [3.16, 0.41, 32.32], [0.63, 2.29, 32.32], [1.26, 0.46, 32.32], [3.79, 2.24, 32.32], [0.63, 5.14, 30.77], [3.16, 3.27, 30.76], [3.73, 5.16, 30.78], [1.2, 3.24, 30.78], [3.17, 0.42, 29.21], [0.65, 2.29, 29.22], [1.28, 0.47, 29.26], [3.8, 2.23, 29.22], [0.65, 5.12, 27.67], [3.17, 3.29, 27.63], [3.76, 5.16, 27.71], [1.23, 3.26, 27.72], [3.26, 0.4, 26.08], [0.73, 2.31, 26.09], [1.43, 0.59, 26.41], [3.92, 2.17, 26.28]], "largest_force_eV_per_A": 0.053}, "notes_on_the_results": {"warnings": ["The joined cell has next to no gap in r²SCAN, so the offsets depend on how the states there are filled.", "The joined cell has rearranged, moving an atom of F in CaPdF₆ by 1.5 Å, and another search could end elsewhere.", "The crystals have begun to react or mix, and the values include that. These atoms have lost at least half of their shortest bonds to their own crystal, and are bonded to the other: 2 F of CaPdF₆ (from Pd to Al)."]}, "run_times": ["structure search with the learned potential PET-MAD and D3 (88 atoms): 290 s on 16 vCPUs (AMD EPYC).", "r²SCAN+rVV10 potentials and edges of a bulk crystal in our DFT code, 2 runs (8 atoms): 5 to 11 s each on 16 vCPUs (AMD EPYC, Intel Xeon).", "HSE06 band edges of a bulk crystal in our DFT code, 2 runs (8 atoms): 7 to 24 s each on 16 vCPUs (AMD EPYC).", "r²SCAN+rVV10 relaxation of a slab in our DFT code, 6 runs (40 to 88 atoms): 47 to 917 s each on 16 vCPUs (AMD EPYC).", "r²SCAN+rVV10 single point of a slab in our DFT code, 5 runs (40 to 88 atoms): 19 to 119 s each on 16 vCPUs (AMD EPYC)."]}